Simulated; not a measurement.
{"formula": "La2YCuS5", "space_group": "Pnma", "property": "elastic stiffness", "method": {"name": "r²SCAN, from the stresses under strains of about 1% with the atoms relaxed, at 0 K", "program": "dft", "known_error": "In our tests of r²SCAN on semiconductors and insulators without moments, the bulk modulus was typically 6% from the measured one (167 crystals), and the shear modulus 4%, mostly too high (57)."}, "notes": ["The constants are the independent ones, in Voigt's notation, with x along a and y in the plane of a and b.", "The first three moduli are a polycrystal's, as Hill's means of Reuss's and Voigt's bounds, and they give the sound speeds and the Debye temperature. The hydrostatic bulk modulus is a single crystal's, in the limit of zero pressure. The minimum conductivity is Cahill's estimate of what vibrations alone would carry in the same solid fully disordered, at high temperature, and isn't the crystal's.", "An elastically stable crystal can still have unstable vibrations.", "The remaining notes are on the crystal's structure and ground state.", "r²SCAN puts Cu's and Ag's filled d levels too high, so such a compound's gap is typically 0.6 to 1.1 eV too narrow, and can close."], "structure": {"cell": {"a": 11.828, "b": 3.983, "c": 17.043}, "sites": [["La", "4c", 0.0253, 0.25, 0.1758], ["La", "4c", 0.3691, 0.25, 0.0997], ["Y", "4c", 0.3021, 0.25, 0.8648], ["Cu", "4c", 0.413, 0.25, 0.4993], ["S", "4c", 0.0111, 0.25, 0.6986], ["S", "4c", 0.0929, 0.25, 0.9278], ["S", "4c", 0.1139, 0.25, 0.4653], ["S", "4c", 0.2638, 0.25, 0.2705], ["S", "4c", 0.313, 0.25, 0.6128]], "relaxed_in": "r²SCAN", "starting_structure": "a guess, made by putting other elements into another crystal's structure, and relaxing or resizing it with learned potentials"}, "values": {"bulk_modulus_GPa": 81.3, "shear_modulus_GPa": 38.5, "young_modulus_GPa": 99.8, "poisson_ratio": 0.3, "elastically_stable": true, "elastic_constants_GPa": {"C11": 122, "C12": 52.1, "C13": 54.6, "C22": 163, "C23": 57.3, "C33": 125, "C44": 44.2, "C55": 30.0, "C66": 39.4}, "density_g_per_cm3": 4.89, "hydrostatic_bulk_modulus_GPa": 80.7, "bulk_modulus_bounds_GPa": [80.7, 82.0], "shear_modulus_bounds_GPa": [37.9, 39.1], "universal_anisotropy_index": 0.17, "bulk_over_shear_modulus": 2.11, "young_moduli_along_x_y_z_GPa": [92.7, 129, 92.4], "linear_compressibilities_along_x_y_z_per_TPa": [4.92, 3.0, 4.47], "longitudinal_sound_speed_km_per_s": 5.21, "transverse_sound_speed_km_per_s": 2.81, "mean_sound_speed_km_per_s": 3.13, "debye_temperature_K": 332, "minimum_lattice_thermal_conductivity_W_per_m_K": 0.76}, "ground_state": {"method": "r²SCAN", "program": "dft", "energy_above_hull_meV_per_atom": 0, "magnetic_order": "none"}, "run_times": {"this_property": ["r²SCAN relaxation in a fixed cell for the elastic constants, 7 runs (36 atoms, 72 k-points): from 55 s to 2.5 min (both of those: 5 steps) on 16 vCPUs, summing to 11 min.", "r²SCAN single point for the elastic constants (36 atoms, 72 k-points): 14 s on 16 vCPUs (AMD EPYC).", "Together these used 3.0 vCPU-hours."]}}